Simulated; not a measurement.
{"formula": "Ca10(O2)(PO4)6", "space_group": "P-3", "property": "orbital make-up of the electronic states", "method": {"name": "r²SCAN, with Löwdin's projections of the states", "program": "our DFT code", "known_error": "In our tests on 61 crystals, our DFT code and VASP agreed within 0.05 eV on a centre and 1 point on a share nine times in ten, but another choice of orbitals often changes a share by 10 to 60% of itself, and typically moves a centre by 0.1 eV, or by 0.3 for an early metal's d and 0.7 for a metal's p."}, "notes": ["Our DFT code projects the states on free atoms' orbitals, made orthogonal by Löwdin's method, and our own script averages over energy, so counts and shares are approximate.", "A shell's centre is the mean energy of the middle 80% of its filled states, over all its element's atoms, and its marks are the means around their 10% and 90% points. Its count includes its share of the bonds, so a formally empty shell has one too.", "What a shell has below the lowest energy that is counted, as in the 2s bands of N, O and F, is left out, so its count can be short.", "Energies are from the valence-band top, and states are counted down to −12 eV. A shell may have gaps between its marks, so its centre is a mean and needn't be a level. Weight in a distant band can pull a mark far out, and the centre too.", "The shares of the highest filled and the lowest empty state are means over any states that are degenerate with them. Those within 0.3 eV can differ, since a flatter band nearby can outweigh that state.", "The rest of the states lies in shells that aren't named, such as most elements' outer s, or in no orbital, as between the atoms. Most metals' empty p shells aren't projected on, so their neighbours' counts and shares take in part of that weight.", "The empty d shell of Ca is projected on for the shares, and not for the counts.", "The d shell of Ca is wide enough to take in part of the neighbours' states, so its weight in the filled states can be too high.", "The remaining notes are on the crystal's structure and ground state.", "The gap in r²SCAN is typically 20 to 30% too narrow, by our tests."], "structure": {"cell": {"a": 9.35, "c": 6.839}, "sites": [["Ca", "2d", "1/3", "2/3", 0.0133], ["Ca", "2d", "1/3", "2/3", 0.5172], ["Ca", "6g", -0.0078, 0.2396, 0.2414], ["P", "6g", 0.0283, 0.6316, 0.2538], ["O", "2c", 0, 0, 0.1105], ["O", "6g", 0.0704, 0.7596, 0.4173], ["O", "6g", 0.0982, 0.7286, 0.0622], ["O", "6g", 0.1177, 0.5323, 0.287], ["O", "6g", 0.1596, 0.4832, 0.7569]], "relaxed_in": "r²SCAN", "starting_structure": "a guess, made by putting other elements into another crystal's structure, and relaxing or resizing it with learned potentials"}, "values": {"filled_shells": {"P 3p": {"electrons_per_atom": 1.0, "centre_eV": -5.98, "lower_mark_eV": -6.5, "upper_mark_eV": -4.4}, "O 2p": {"electrons_per_atom": 5.1, "centre_eV": -3.6, "lower_mark_eV": -6.6, "upper_mark_eV": -1.6}}, "shares_within_0.3_eV_of_the_valence_band_top_percent": {"O 2p": 92, "Ca 3d": 6, "the rest": 3}, "shares_within_0.3_eV_of_the_conduction_band_bottom_percent": {"O 2p": 39, "Ca 3d": 33, "the rest": 28}, "shares_of_the_highest_filled_state_percent": {"O 2p": 93, "Ca 3d": 5, "the rest": 2}, "shares_of_the_lowest_empty_state_percent": {"O 2p": 35, "Ca 3d": 34, "P 3p": 1, "the rest": 30}}, "ground_state": {"method": "r²SCAN", "program": "our DFT code", "energy_above_hull_meV_per_atom": 0, "magnetic_order": "none"}, "run_times": {"this_property": ["Our DFT code, r²SCAN single point with density of states, 2 runs (42 atoms, 36 k-points, 392-point k-mesh for the density of states): 57 to 81 s each on 16 vCPUs (AMD EPYC).", "Of these, the runs added for the analysis of the shells (methods run: r²SCAN) used 15 vCPU-minutes.", "Of these, the runs added for the analysis of the band edges (methods run: r²SCAN) used 22 vCPU-minutes.", "A calculation may also rest on runs that weren't added for it."]}}